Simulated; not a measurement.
{"property": "how strain changes a point defect's energies", "host": "monoclinic HfO2", "formula": "HfO2", "defect": "In on a site of Hf paired with an interstitial Cu", "symbol": "In_Hf–Cu_i", "method": "Plane-wave PAW DFT, in a supercell of 144 sites with one k-point away from Γ, Gaussian smearing of 0.01 eV and no symmetry, at 0 K and without vibrations, dispersion or spin–orbit coupling. Each charge starts from its own lowest site, structure and spin, which a search of many sites, rebonded shapes and random moves had found in r²SCAN and HSE06, without strain and with an older build. HSE06 relaxed the atoms to 0.005 eV/Å without strain, and to 0.01 at each strain of the series. DD-r²SCAN and r²SCAN each moved the atoms again, without strain. Each method has its own lattice and elastic constants, and its cutoff's middle is 510 eV in HSE06, 570 eV in DD-r²SCAN and 570 eV in r²SCAN. DD-r²SCAN is a dielectric-dependent global hybrid on r²SCAN, whose 22.0% of exact exchange is the inverse of r²SCAN's optical permittivity. Each relaxed cell was searched for lower electronic states, with an open shell's net spin held. A strained one starts from the unstrained structure and magnetic order, so another form may come lower under strain. Dipoles come from the stress less the perfect supercell's, averaged over the defect's own symmetry. Charged formation energies have Kumagai and Oba's correction, with r²SCAN's static permittivity and its slope in the strain. Their dipoles take the band edge's own slope, in place of the program's estimated offset.", "known_error": "Against measurements, and as a share of their mean size, HSE06 missed the volumes of 12 dopants in Si, Ge, GaAs and diamond by 20% on average, the pressure shifts of 16 levels in Si, Ge, GaAs and InP by 19%, and the traceless dipoles of 6 defects in Si and diamond by 26%, with every clear sign right. Most of those levels' shifts are largely the band's own. No other host was checked, and so no oxide or nitride.", "definitions": "Strain and stress are positive in tension. The conventional cell's a lies along x and its b in the plane of x and y, and tensors are listed as xx, yy, zz, yz, xz and xy. The elastic dipole is minus the formation energy's slope in the strain, with the atoms' chemical potentials fixed. The relaxation volume is that energy's slope in the pressure, where 1 Å³ is 6.24 meV/GPa. It's the crystal's change of volume at a fixed number of sites. An atom's listed neighbours are only its nearest, and may leave out bonds that are over about a tenth longer. A charged defect's values depend on where its electrons go, and have the Fermi level tied to the valence band's top unless they name the conduction band. Where a strain splits either edge, dipoles and slopes take its mean, while the series takes the highest valence state and the lowest conduction one. Under biaxial strain the crystal is a film on the named plane with a free face, and under uniaxial stress a bar along the named direction with free sides, both by linear elasticity. The values hold only for the printed form and its copies under the host's symmetry. Any form on an unlike site or along an unlike bond wasn't strained, though it can lie close in energy and have slopes of the other sign.", "notes": ["By the search it can also take the charge -3 and -2, at which it wasn't strained.", "All the methods share a supercell and k-point that needn't have the host's symmetry. Where an unpaired electron has nearly equal orbitals to choose from, that can pick one or turn the dipole."], "host_crystal": {"space_group": "P2_1/c", "a_b_c_Å": {"HSE06": [5.127, 5.174, 5.302], "DD-r²SCAN": [5.102, 5.164, 5.274], "r²SCAN": [5.113, 5.182, 5.295]}, "β_in_HSE06_degrees": 99.6, "volume_per_atom_Å3": {"HSE06": 11.56, "DD-r²SCAN": 11.42, "r²SCAN": 11.53}, "bulk_modulus_GPa": {"HSE06": 209, "DD-r²SCAN": 202, "r²SCAN": 195}, "elastic_constants_in_HSE06_GPa": {"C11": 358, "C12": 180, "C13": 107, "C15": 45, "C22": 421, "C23": 174, "C25": -9, "C33": 305, "C35": 2, "C44": 97, "C46": -11, "C55": 101, "C66": 141}, "band_gap_eV": {"HSE06": 5.72, "DD-r²SCAN": 6.59, "r²SCAN": 4.59}, "gap_under_pressure_meV_per_GPa": {"HSE06": 0.4, "DD-r²SCAN": 7.8, "r²SCAN": 5.4}, "dipole_to_add_per_unit_charge_for_the_conduction_band_in_HSE06_eV": [0.9, 1.7, -2.1, 0.0, -2.7, 0.0]}, "states": [{"charge": 2, "net_spin_μB": 0, "structure_in_HSE06": {"point_group_within_0.1_Å": "1", "in_words": "One In has 7 O at 2.10 to 2.34 Å and 1 Cu at 2.57 Å, and lies 0.33 Å from a site of Hf, which in the perfect crystal has 7 neighbours at a mean 2.15 Å. One Cu lies between the sites, with 4 O at 1.80 to 1.82 Å and 1 In at 2.57 Å. The host's other largest moves are Hf by 0.31 Å.", "nearest_atoms_Å": ["In -0.95 0.08 0.84", "Cu 0.96 -0.10 -0.86", "O 1.07 -0.89 0.76", "O 0.98 0.68 -2.50", "O 0.55 1.49 -0.12", "O 1.44 -1.67 -1.64", "O -2.42 1.29 1.74", "O -1.88 -1.49 1.91", "O 0.05 0.79 2.59", "O -1.37 -1.36 -0.77", "O -1.86 1.21 -1.01", "Hf 2.94 -0.33 -2.55"]}, "Bader_charges_and_volumes_in_HSE06": "In +2.02 e and 10.5 Å³; Cu +1.26 e and 8.0 Å³; the perfect host's Hf +2.77 e and 9.8 Å³; the perfect host's O -1.39 e and 12.5 Å³", "elastic_dipole_eV": {"HSE06": [11.4, 13.3, 10.9, 0.1, -3.4, -2.6], "DD-r²SCAN": [10.2, 13.2, 9.1, -0.1, -3.5, -2.8], "r²SCAN": [11.4, 13.6, 9.8, -0.1, -3.1, -2.4]}, "relaxation_volume_Å3": {"HSE06": 9.3, "DD-r²SCAN": 8.4, "r²SCAN": 9.4}, "relaxation_volume_with_the_Fermi_level_at_the_conduction_band_Å3": {"HSE06": 9.4, "DD-r²SCAN": 10.9, "r²SCAN": 11.1}, "slopes_of_the_formation_energy": {"meV_per_%_of_biaxial_strain": {"(0 0 1)": {"HSE06": -159, "DD-r²SCAN": -158, "r²SCAN": -166}}, "meV_per_%_of_strain_under_uniaxial_stress": {"[1 0 0]": {"HSE06": -66, "DD-r²SCAN": -60, "r²SCAN": -67}}}}, {"charge": 1, "net_spin_μB": 1, "structure_in_HSE06": {"point_group_within_0.04_Å": "1", "in_words": "One In has 7 O at 2.11 to 2.38 Å and 1 Cu at 2.51 Å, and lies 0.30 Å from a site of Hf, which in the perfect crystal has 7 neighbours at a mean 2.15 Å. One Cu lies between the sites, with 4 O at 1.90 to 1.93 Å, 1 In at 2.51 Å and 1 Hf at 2.58 Å. The largest moments, in μB, are 0.65 on Cu.", "nearest_atoms_Å": ["In -0.91 0.10 0.84", "Cu 0.92 -0.11 -0.86", "O 1.07 -0.94 0.85", "O 0.50 1.57 -0.10", "O 0.97 0.71 -2.60", "O 1.47 -1.75 -1.68", "O -2.41 1.29 1.72", "O -1.88 -1.49 1.91", "O 0.04 0.79 2.62", "O -1.36 -1.35 -0.77", "O -1.88 1.21 -1.03", "Hf 2.87 -0.33 -2.54"]}, "Bader_charges_and_volumes_in_HSE06": "In +2.01 e and 10.5 Å³; Cu +1.11 e and 8.7 Å³", "elastic_dipole_eV": {"HSE06": [10.9, 12.2, 9.9, 0.1, -4.1, -2.8], "DD-r²SCAN": [10.2, 12.0, 9.2, -0.1, -4.3, -3.1], "r²SCAN": [11.2, 12.2, 9.5, -0.1, -3.8, -2.4]}, "relaxation_volume_Å3": {"HSE06": 8.7, "DD-r²SCAN": 8.6, "r²SCAN": 9.2}, "relaxation_volume_with_the_Fermi_level_at_the_conduction_band_Å3": {"HSE06": 8.8, "DD-r²SCAN": 9.8, "r²SCAN": 10.1}, "slopes_of_the_formation_energy": {"meV_per_%_of_biaxial_strain": {"(0 0 1)": {"HSE06": -154, "DD-r²SCAN": -148, "r²SCAN": -155}}, "meV_per_%_of_strain_under_uniaxial_stress": {"[1 0 0]": {"HSE06": -70, "DD-r²SCAN": -69, "r²SCAN": -75}}}}, {"charge": 0, "net_spin_μB": 0, "structure_in_HSE06": {"point_group_within_0.1_Å": "1", "in_words": "One In has 6 O at 2.12 to 2.31 Å, 1 Cu at 2.45 Å and 1 O at 2.49 Å, and lies 0.24 Å from a site of Hf, which in the perfect crystal has 7 neighbours at a mean 2.15 Å. One Cu lies between the sites, with 3 O at 2.00 to 2.07 Å, 2 O at 2.26 to 2.33 Å, 1 In at 2.45 Å and 2 Hf at 2.67 to 2.81 Å.", "nearest_atoms_Å": ["In -0.61 0.25 1.05", "Cu 0.59 -0.23 -1.03", "O 1.17 0.94 -2.54", "O 1.72 -1.78 -1.59", "O -1.18 -1.22 -0.63", "O 0.25 0.94 2.86", "O -2.19 1.41 1.89", "O 1.25 -0.86 1.11", "O -1.68 -1.34 2.07", "O 0.65 1.74 0.07", "O -1.74 1.36 -0.87", "Hf 2.94 -0.18 -2.29", "Hf -0.09 -2.84 -1.82"]}, "Bader_charges_and_volumes_in_HSE06": "In +1.99 e and 10.5 Å³; Cu +0.65 e and 9.9 Å³", "elastic_dipole_eV": {"HSE06": [10.9, 11.6, 10.2, 1.3, -1.9, -2.0], "DD-r²SCAN": [10.3, 11.8, 9.1, 1.5, -2.3, -2.0], "r²SCAN": [10.6, 12.4, 9.0, 1.7, -1.8, -1.9]}, "relaxation_volume_Å3": {"HSE06": 8.5, "DD-r²SCAN": 8.2, "r²SCAN": 8.4}, "slopes_of_the_formation_energy": {"meV_per_%_of_biaxial_strain": {"(0 0 1)": {"HSE06": -138, "DD-r²SCAN": -140, "r²SCAN": -150}}, "meV_per_%_of_strain_under_uniaxial_stress": {"[1 0 0]": {"HSE06": -60, "DD-r²SCAN": -61, "r²SCAN": -58}}}}], "levels": [{"transition": "(+2/+1)", "above_the_valence_band_eV": {"HSE06": 0.85, "DD-r²SCAN": 1.16, "r²SCAN": 0.54}, "growth_of_its_distance_from_the_valence_band_meV_per_GPa": {"HSE06": -3, "DD-r²SCAN": 1, "r²SCAN": -1}, "growth_of_its_distance_from_the_conduction_band_meV_per_GPa": {"HSE06": 4, "DD-r²SCAN": 7, "r²SCAN": 6}}, {"transition": "(+1/0)", "above_the_valence_band_eV": {"HSE06": 2.83, "DD-r²SCAN": 3.43, "r²SCAN": 2.09}, "growth_of_its_distance_from_the_valence_band_meV_per_GPa": {"HSE06": -1, "DD-r²SCAN": -3, "r²SCAN": -5}, "growth_of_its_distance_from_the_conduction_band_meV_per_GPa": {"HSE06": 2, "DD-r²SCAN": 10, "r²SCAN": 10}}], "agreement_of_the_methods": "Each of the defect's volumes and slopes has 3 methods. Of the 14 that aren't close to zero, they agree on every sign, and their range is a median 9% of the largest size. They agree on the order of the charges' volumes.", "series_in_HSE06": {"hydrostatic_pressure": {"volume_change_%": [-1.5, 0.0, 1.5], "pressure_GPa": [3.05, 0.0, -3.16], "band_gap_eV": [5.732, 5.718, 5.723], "charge_+2": {"change_in_formation_energy_meV": [168, 0, -195], "the_same_at_the_conduction_band_meV": [195, 0, -185], "mean_distance_from_In_to_its_7_nearest_O_Å": [2.192, 2.203, 2.214], "mean_distance_from_Cu_to_its_4_nearest_O_Å": [1.806, 1.809, 1.812]}, "charge_+1": {"change_in_formation_energy_meV": [165, 0, -176], "the_same_at_the_conduction_band_meV": [179, 0, -171], "mean_distance_from_In_to_its_6_nearest_O_Å": [2.173, 2.181, 2.19], "mean_distance_from_Cu_to_its_4_nearest_O_Å": [1.908, 1.912, 1.916]}, "charge_0": {"change_in_formation_energy_meV": [159, 0, -170], "mean_distance_from_In_to_its_6_nearest_O_Å": [2.175, 2.18, 2.186], "mean_distance_from_Cu_to_its_3_nearest_O_Å": [2.015, 2.021, 2.028]}, "(+2/+1)_above_the_valence_band_eV": [0.849, 0.851, 0.87], "(+1/0)_above_the_valence_band_eV": [2.821, 2.827, 2.834]}, "biaxial_strain_on_(0 0 1)": {"strain_%": [-2.0, -1.0, 0.0, 1.0, 2.0], "stress_GPa": [-8.91, -4.41, 0.0, 4.24, 8.28], "volume_change_per_unit_strain": 1.08, "band_gap_eV": [5.882, 5.782, 5.718, 5.67, 5.63], "rise_of_the_valence_top_beyond_its_mean_slope_meV": [-37, -8, 0, -7, -28], "charge_+2": {"change_in_formation_energy_meV": [270, 147, 0, -166, -351], "the_same_at_the_conduction_band_meV": [597, 274, 0, -263, -528], "mean_distance_from_In_to_its_7_nearest_O_Å": [2.188, 2.195, 2.203, 2.211, 2.22], "mean_distance_from_Cu_to_its_4_nearest_O_Å": [1.807, 1.808, 1.809, 1.81, 1.81]}, "charge_+1": {"change_in_formation_energy_meV": [302, 152, 0, -157, -318], "the_same_at_the_conduction_band_meV": [466, 216, 0, -205, -407], "mean_distance_from_In_to_its_6_nearest_O_Å": [2.155, 2.168, 2.181, 2.195, 2.208], "mean_distance_from_Cu_to_its_4_nearest_O_Å": [1.914, 1.913, 1.912, 1.911, 1.911]}, "charge_0": {"change_in_formation_energy_meV": [271, 135, 0, -143, -295], "mean_distance_from_In_to_its_6_nearest_O_Å": [2.152, 2.165, 2.18, 2.195, 2.211], "mean_distance_from_Cu_to_its_3_nearest_O_Å": [2.018, 2.02, 2.021, 2.024, 2.031]}, "(+2/+1)_above_the_valence_band_eV": [0.883, 0.857, 0.851, 0.861, 0.884], "(+1/0)_above_the_valence_band_eV": [2.796, 2.81, 2.827, 2.841, 2.85]}, "uniaxial_stress_along_[1 0 0]": {"strain_%": [-1.0, 0.0, 1.0], "stress_GPa": [-2.48, 0.0, 2.59], "volume_change_per_unit_strain": 0.49, "band_gap_eV": [5.737, 5.718, 5.7], "charge_+2": {"change_in_formation_energy_meV": [62, 0, -70], "the_same_at_the_conduction_band_meV": [99, 0, -106], "mean_distance_from_In_to_its_7_nearest_O_Å": [2.2, 2.203, 2.206], "mean_distance_from_Cu_to_its_4_nearest_O_Å": [1.811, 1.809, 1.808]}, "charge_+1": {"change_in_formation_energy_meV": [68, 0, -72], "the_same_at_the_conduction_band_meV": [87, 0, -90], "mean_distance_from_In_to_its_6_nearest_O_Å": [2.178, 2.181, 2.185], "mean_distance_from_Cu_to_its_4_nearest_O_Å": [1.915, 1.912, 1.91]}, "charge_0": {"change_in_formation_energy_meV": [59, 0, -61], "mean_distance_from_In_to_its_6_nearest_O_Å": [2.178, 2.18, 2.182], "mean_distance_from_Cu_to_its_3_nearest_O_Å": [2.013, 2.021, 2.029]}, "(+2/+1)_above_the_valence_band_eV": [0.857, 0.851, 0.849], "(+1/0)_above_the_valence_band_eV": [2.818, 2.827, 2.838]}}, "run_times": ["HSE06 relaxation and search for lower states of the perfect supercell, in the DFT code (144 atoms): 42 s on one H200.", "HSE06 relaxation and search for lower states, in the DFT code, 3 runs (145 atoms): 41 to 47 s each on one H100.", "HSE06 relaxations and searches for lower states under strain of the perfect supercell, in the DFT code, 2 runs (144 atoms): 76 to 92 s each on one H200.", "HSE06 relaxations and searches for lower states under strain of the perfect supercell, in the DFT code (144 atoms): 138 s on one H100.", "HSE06 relaxations and searches for lower states under strain, in the DFT code, 3 runs (145 atoms): 256 to 355 s each on one H100.", "DD-r²SCAN relaxation and search for lower states of the perfect supercell, in the DFT code (144 atoms): 56 s on one H200.", "DD-r²SCAN relaxation and search for lower states, in the DFT code, 3 runs (145 atoms): 54 to 75 s each on one H100.", "r²SCAN relaxation and search for lower states of the perfect supercell, in the DFT code (144 atoms): 178 s on 16 vCPUs (AMD EPYC).", "r²SCAN relaxation and search for lower states, in the DFT code, 3 runs (145 atoms): 233 to 381 s each on 16 vCPUs (AMD EPYC, AMD EPYC 9755)."]}